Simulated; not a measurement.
{"reaction": "Ta(CH3)3Cl2 + CH3SH → Ta(CH3S)(CH3)3Cl + HCl", "what": "Protolysis in the gas: the CH3S of CH3SH takes the place of Cl on Ta, and that leaves with its H.", "about": "One reaction of two uncharged molecules in the gas. The first is a precursor for atomic layer or chemical vapour deposition, a fragment of one or the product of its earlier exchanges, and the other a co-reactant, etchant, by-product or radical that it may meet. Such reactions run where doses overlap, and are only analogues of those on a surface. The reaction was listed by rule, so the same pair may react faster in another way, and its molecules may never have been made. Each is taken as a monomer, though some, such as BH3 and many of Al's, dimerise. Formulas show which atoms are joined, and no multiple bonds.", "method": {"program": "PySCF 2.15.1, in Gaussian basis sets with density fitting. Elements beyond Kr have scalar-relativistic core potentials, and lighter ones no relativity.", "search": "The learned potential OrbMol-v2 searched each molecule's shapes, conformers and spins. It sought the path from random guesses with the bonds half made, and by drawing the free molecules together, and followed each saddle down on both sides. Isomers of one complex are taken to interconvert freely.", "structures": "The lowest few forms of each molecule and the lowest path's saddles were relaxed in ωB97X-D3(BJ), in def2-TZVP with def2-SVP on C and H. So were that path's intermediates, and the reactants' complex and the deepest one where the potential binds them by over 34 kJ/mol, in one whole spin. That functional also gave the harmonic vibrations (by finite differences), the dipoles, the Mayer bond orders and the Hirshfeld charges, whose free atoms are spherical, spin-restricted Hartree–Fock ones.", "energies": "Single points on those structures in def2-TZVPD, with no counterpoise correction. ωB97M-V is the main method, and each molecule has the spin that is lowest in it. Open shells are unrestricted, and so is a singlet saddle, pair's complex or molecule with a partly filled d shell, where ωB97X-D3(BJ) finds that lower. Those states were tested for stability only in that functional, from which the others start. The d⁰ molecules of Cr, Ru and Os were tested too, unless a doubt says otherwise, but are taken as open shells only where all four functionals prefer that by 8 kJ/mol or more, since exact exchange favours it. Other singlet molecules are restricted and untested. r²SCAN has no exact exchange, and usually puts barriers too low. Spin–orbit coupling is left out, but for the levels of free O, OH and halogen atoms, which are from separate first-order PBE0 runs in our DFT code.", "CCSD(T)": "On restricted Hartree–Fock orbitals with a frozen core, in def2-TZVPP, plus MP2's change on going to def2-QZVPP. It isn't extrapolated to a complete basis. Transition metals' outer s and p shells, and the d shells of Ga to Br and In to I, are correlated in these valence bases with no counterpoise correction, which overbinds their saddles and complexes (by up to 26 kJ/mol, or 39%, in a few tests in MP2).", "thermal_terms": "Ideal gases at 1 bar, of rigid rotors with unscaled harmonic vibrations, each in one conformer. The entropy of modes under about 100 cm⁻¹ is damped by Grimme's formula. All the methods share these terms.", "rates": "Transition-state theory from the free reactants over each saddle, with Eckart's tunnelling. That is in series with their meeting, as hard spheres 5 Å across, and with the products' parting, by detailed balance with such a meeting (or for a single product, with its falling apart at kT/h). They're forward rates, in the limit of high pressure, with any complex in a steady state. An error of 10 kJ/mol changes one eightfold at 300 °C. The shared entropies' error can be tenfold too, and isn't in the spread."}, "known_errors": ["Against measurements on small molecules, ωB97M-V missed three of our five marks. Its reaction enthalpies are off by 7 kJ/mol on average (8%) in 27 cases with no transition metal, which passed, and by 20 (24%) in 14 with one, which missed. Its 16 rates of abstraction are off threefold on average, which passed. Its 12 other rates are off twentyfold, and their changes between like cases by 106%, which missed. The worst are its only two of transition metals: Ti(NMe2)4 with NH3 is ten million times too slow, for no known reason, and Fe(CO)4 with H2, which changes spin, 20,000 times too fast. Its 20 activation energies are off by 7 kJ/mol (42%), which missed. In that order CCSD(T), which lacks that Ti case, is off by 6%, 16%, elevenfold, eightfold and 21%. Four more cases have no calculated rate. Nearly all the rates are of silanes and germanes, and none is of Mo, W, Ru, Rh or Ir, nor of an exchange between centres, a silylation, an addition to an oxo or a transfer of O.", "In 47 random cases with a rate, most of them small, a separate search from other random starts gave one over ten times higher in 1 (2%), by 300,000 times, and over ten times lower in 2.", "DFT refines only the potential's lowest saddle for a stage, unless that fails. "], "molecules": {"Ta(CH3)3Cl2": {"spin": "singlet", "reacting_bonds": ["Ta–Cl 2.33 Å, order 1.11"], "charges_e": ["Ta +0.68"], "dipole_D": 0.05, "symmetry_number": 6}, "CH3SH": {"spin": "singlet", "reacting_bonds": ["H–S 1.34 Å, order 0.98"], "dipole_D": 1.59, "symmetry_number": 1}, "Ta(CH3S)(CH3)3Cl": {"spin": "singlet", "reacting_bonds": ["Ta–S 2.37 Å, order 1.20"], "charges_e": ["Ta +0.64"], "dipole_D": 2.49, "symmetry_number": 1}, "HCl": {"spin": "singlet", "reacting_bonds": ["H–Cl 1.28 Å, order 0.99"], "dipole_D": 1.26, "symmetry_number": 1}}, "reaction_enthalpy_at_298_K_kJ_mol": {"ωB97M-V": 63.9, "PW6B95-D3(BJ)": 60.7, "PBE0-D3(BJ)": 59.8, "r²SCAN-D4": 63.5, "CCSD(T)": 57.1, "range": "6.8 kJ/mol, 11% of their mean size", "signs": "agree"}, "of_which_zero_point_kJ_mol": -3.4, "reaction_entropy_at_298_K_J_mol_K": -14.7, "ωB97M-V_reaction_free_energy_at_1_bar_kJ_mol": {"100 °C": 69.5, "200 °C": 70.8, "300 °C": 72.0, "400 °C": 73.2}, "paths": [{"whole_spin": "singlet", "tries": 128, "path": "The lowest found. A lower one may exist.", "stages": [{"saddle_between": "the reactants' complex and the products' complex, by descents in DFT", "imaginary_mode_cm-1": "84i", "enthalpy_over_the_free_reactants_at_298_K_kJ_mol": {"ωB97M-V": 74.7, "PW6B95-D3(BJ)": 72.8, "PBE0-D3(BJ)": 64.6, "r²SCAN-D4": 65.4, "CCSD(T)": 74.9, "range": "10.3 kJ/mol, 15% of their mean size", "signs": "agree"}, "of_which_zero_point_kJ_mol": -2.0, "entropy_at_298_K_J_mol_K": -170.3, "parting": ["Ta–Cl 3.03 Å, order 0.29", "H–S 1.87 Å, order 0.24"], "forming": ["Ta–S 2.50 Å, order 0.89", "H–Cl 1.38 Å, order 0.70"], "charge_on_the_first_reactants_atoms_e": 0.02, "structure_Å": "Ta 0.00 0.00 0.00; C 0.84 -0.93 1.73; H 0.10 -1.72 1.99; H 1.82 -1.40 1.54; H 0.94 -0.24 2.58; C -1.71 -1.18 -0.45; H -1.44 -2.23 -0.65; H -2.43 -1.14 0.39; H -2.19 -0.76 -1.34; C 1.12 -1.14 -1.46; H 1.11 -2.17 -1.05; H 2.17 -0.82 -1.54; H 0.69 -1.18 -2.48; Cl -1.26 1.69 1.00; Cl 2.62 1.40 0.58; C 0.09 3.33 -1.33; H -1.00 3.42 -1.25; H 0.55 3.61 -0.37; H 0.46 4.00 -2.12; S 0.55 1.65 -1.79; H 2.03 1.63 -0.64"}], "lowest_complexes_found": [{"what": "the reactants' complex", "enthalpy_over_the_free_reactants_at_298_K_kJ_mol": {"ωB97M-V": -25.0, "PW6B95-D3(BJ)": -24.0, "PBE0-D3(BJ)": -24.1, "r²SCAN-D4": -20.3, "range": "4.7 kJ/mol, 20% of their mean size", "signs": "agree"}, "entropy_at_298_K_J_mol_K": -167.4, "parting": ["Ta–Cl 2.35 Å, order 1.07", "H–S 1.34 Å, order 0.95"], "forming": ["Ta–S 2.78 Å, order 0.40", "H–Cl 3.41 Å, order 0.00"], "charge_on_the_first_reactants_atoms_e": -0.22}]}], "rates": {"°C": [100, 200, 300, 400], "log10_rate_constant_cm3_per_molecule_and_s": {"ωB97M-V": [-25.7, -23.3, -21.6, -20.4], "PW6B95-D3(BJ)": [-25.5, -23.0, -21.4, -20.2], "PBE0-D3(BJ)": [-24.3, -22.1, -20.7, -19.6], "r²SCAN-D4": [-24.4, -22.2, -20.8, -19.7], "CCSD(T)": [-25.7, -23.3, -21.6, -20.4], "range": [1.4, 1.2, 0.9, 0.8]}, "ωB97M-V_log10_chance_per_collision": [-16.3, -13.8, -12.2, -11.1], "ωB97M-V_limited_at_300_°C_by": "a saddle", "ωB97M-V_tunnelling_factor_at_the_highest_saddle": [1.0, 1.0, 1.0, 1.0]}, "run_times": ["search over shapes, conformers and spins, with the learned potential OrbMol-v2, 4 runs (2 to 19 atoms): 10 to 56 s each on 4 vCPUs (AMD EPYC).", "ωB97X-D3(BJ) relaxations and vibrations, and single points in four functionals, in PySCF, 2 runs (15 to 19 atoms): 556 to 1,318 s each on 8 vCPUs (AMD EPYC, Intel Xeon).", "ωB97X-D3(BJ) relaxations and vibrations, and single points in four functionals, in PySCF, 2 runs (2 to 6 atoms): 8 to 39 s each on 4 vCPUs (AMD EPYC).", "search for a reaction's path, with the learned potential OrbMol-v2, 2 runs (21 atoms): 530 to 725 s each on 16 vCPUs (AMD EPYC, Intel Xeon).", "ωB97X-D3(BJ) saddle search and vibrations, and single points in four functionals, in PySCF (21 atoms): 6,847 s on 8 vCPUs (AMD EPYC).", "ωB97X-D3(BJ) relaxation of a complex, its vibrations, and single points in four functionals, in PySCF (21 atoms): 2,261 s on 8 vCPUs (AMD EPYC).", "CCSD(T) in a triple-zeta basis, and MP2 in that and a quadruple-zeta one, in PySCF, 2 runs (19 to 21 atoms): 5,221 to 12,761 s each on 32 vCPUs (AMD EPYC).", "CCSD(T) in a triple-zeta basis, and MP2 in that and a quadruple-zeta one, in PySCF (15 atoms): 2,307 s on 16 vCPUs (AMD EPYC).", "CCSD(T) in a triple-zeta basis, and MP2 in that and a quadruple-zeta one, in PySCF, 2 runs (2 to 6 atoms): 4 to 28 s each on 4 vCPUs (AMD EPYC)."]}